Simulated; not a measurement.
{"formula": "BaSn3Sb4", "space_group": "Pnma", "property": "Bader charges", "method": {"name": "r²SCAN+rVV10, with Bader's analysis of the density", "program": "our DFT code", "known_error": "In our tests on over 100 crystals, our DFT code's and VASP's mean charges of an element differed by 0.01 e in the median, and by about 0.3 e at most, in perchlorates, where our DFT code's match a calculation with all the electrons."}, "notes": ["Sites are numbered by element in the order of the structure's list, and are given only where an element's atoms differ by 0.05 e or more.", "A Bader charge is not an oxidation state: in a salt it's usually smaller, and in an alloy it also counts how the atoms share the space.", "Our own script averages the atoms' charges, and gives any maximum of the density on a bond between two like atoms of a non-metal or metalloid to those atoms.", "Electrons between the atoms, as in an electride, count as an atom's unless the density has a maximum there.", "The values leave out spin–orbit coupling."], "caution": "The crystal's structure or ground state is in some doubt; see the notes after the results.", "structure": {"cell": {"a": 10.264, "b": 4.403, "c": 23.889}, "sites": [["Ba", "4c", 0.0555, 0.25, 0.1314], ["Sn", "4c", 0.2695, 0.25, 0.2509], ["Sn", "4c", 0.3488, 0.25, 0.0112], ["Sn", "4c", 0.4654, 0.25, 0.8491], ["Sb", "4c", 0.0452, 0.25, 0.764], ["Sb", "4c", 0.0721, 0.25, 0.9738], ["Sb", "4c", 0.199, 0.25, 0.59], ["Sb", "4c", 0.2014, 0.25, 0.3705]], "relaxed_in": "r²SCAN+rVV10", "starting_structure": "a guess, made by putting other elements into another crystal's structure, and relaxing or resizing it with learned potentials"}, "values": {"mean_charges_e": {"Ba": 1.26, "Sn": 0.29, "Sb": -0.53}, "charges_of_unlike_sites_e": {"Sn1": 0.17, "Sn2": 0.33, "Sn3": 0.37, "Sb1": -0.65, "Sb2": -0.41, "Sb3": -0.65, "Sb4": -0.42}, "mean_basin_volumes_Å3": {"Ba": 27.7, "Sn": 30.7, "Sb": 37.5}}, "ground_state": {"method": "r²SCAN+rVV10", "program": "our DFT code", "energy_above_hull_meV_per_atom": 0, "magnetic_order": "none"}, "notes_on_the_results": {"notes": ["The remaining notes are on the crystal's structure and ground state.", "The ground state's bands, in r²SCAN+rVV10, touch or overlap only slightly, and that functional can close a real gap."]}, "run_times": {"this_property": ["Our DFT code, r²SCAN+rVV10 single point with Bader charges (32 atoms, 96 k-points): 45 s on 16 vCPUs (AMD EPYC)."]}}